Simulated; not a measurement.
{"material": "I4₁/a SrZnF₄(112) on P-3m1 La₂O₃(0001)", "family": "junctions of semiconductors and insulators", "design": {"substrate": "La2O3", "film": "SrZnF4", "fit": 1}, "method": "One abrupt interface between two stoichiometric slabs in vacuum, at 0 K, with the film strained to the substrate. Indices are on the axes of each space group's standard setting. Each crystal was relaxed beforehand in r²SCAN+rVV10 in VASP. The learned potential PET-MAD ranked its faces and endings, and with D3 chose the arrangement, and but for magnetic metals and some other magnets set the film's thinning and inner displacements and each slab's far face, which DFT holds as they are. r²SCAN+rVV10 in our DFT code (PAW, 480 eV, dipole correction) relaxed up to 6 Å on each side of the interface, and the same atoms of each slab alone, for up to three pairs of endings. The values are those of the pair with the highest work of separation less the cost of its two cuts, which is the potential's less what the bare slabs gain in DFT. Band edges are those of the unstrained bulk crystals in HSE06, plus any spin–orbit shift from r²SCAN in VASP, lined up by the atoms' potentials in each slab's middle, and followed to the interface along any field there.", "check_against_measurements": {"summary": "The valence offsets were compared with published measurements on 103 pairs, whatever face was measured, and the conduction offsets on 40, many of them derived from measured gaps. They were 0.91 and 0.93 eV off (root mean square). Half of the valence offsets were within 0.38 eV, but 19 missed by over 1 eV, and the worst by 3.9 eV. Sorted afterwards, those with a face that is said to be made neutral by a partly filled plane, or with a warning of a field, did no better than predicting no change, and those with a gap of over 6 eV were about 1.2 eV off. The work and the dipole are unchecked. About a fifth of the library was added after this comparison: most of its magnets, ordered alloys and semimetals, every crystal of over 24 atoms, and those with Pr, Nd or a noble gas.", "properties": {"valence offset": {"bar": "missed, with a mean error in a change of 0.92 eV, against a bar of 0.35 and 1.76 for predicting no change", "least_change_taken_as_resolved": "0.95 eV"}, "conduction offset": {"bar": "missed, with a mean error in a change of 0.70 eV, against a bar of 0.35 and 1.42 for predicting no change", "least_change_taken_as_resolved": "0.95 eV"}}}, "known_limit": "Our DFT code often warns that a k-mesh, which is shifted off Γ, lacks the crystal's symmetry. For 107 bulk crystals with that warning, the HSE06 gaps were within 0.1 eV of VASP's. Its effect on the slabs is untested.", "warnings": ["Nothing tests how far the two crystals would react in time, or whether this interface could be grown. Other faces, endings or oxygen contents can give very different values."], "substrate": {"formula": "La2O3", "space_group": "P-3m1", "lattice_lengths_A": [3.924, 3.924, 6.077], "face": "(0001)", "cells_in_the_ending": 1, "outer_planes_before_relaxing": "O, La at 0.7 Å, O at 2.1 Å", "on_the_relaxed_bare_face": "each element's outermost atom lies at a depth of 0.0 Å for O and 0.6 Å for La", "hse06_gap_eV": 5.27, "r2scan_rvv10_gap_without_spin_orbit_coupling_eV": 4.18, "spin_orbit_coupling_included": true, "bare_ionisation_energy_eV": 6.37, "bare_electron_affinity_eV": 1.09}, "film": {"formula": "SrZnF4", "space_group": "I4_1/a", "lattice_lengths_A": [5.427, 5.427, 11.55], "face": "(112)", "cells_in_the_ending": 1, "outer_planes_before_relaxing": "F, F₂ at 0.5 Å, Sr₂Zn₂F at 1.2 Å, F at 1.6 Å", "on_the_relaxed_bare_face": "each element's outermost atom lies at a depth of 0.0 Å for F, 1.2 Å for Sr and 1.3 Å for Zn", "note": "The lattice lengths are the unstrained crystal's, and the bare levels the strained film's.", "hse06_gap_eV": 7.66, "r2scan_rvv10_gap_without_spin_orbit_coupling_eV": 5.89, "spin_orbit_coupling_included": true, "bare_ionisation_energy_eV": 10.19, "bare_electron_affinity_eV": 2.53}, "fit": "1 cell of SrZnF₄(112) on 4 of La₂O₃(0001), with [11-1] along [1-100], in 53.3 Å² and 132 atoms; the film is strained by +2.3% and −2.0% in the plane and −0.1% along its normal", "values": {"valence_offset_eV": -2.71, "conduction_offset_eV": -0.33, "work_of_separation_J_per_m2": 1.38, "shortest_distance_across_A": 1.93, "interface_dipole_eV": 1.12, "alignment": "staggered (type II), with the lower conduction edge in SrZnF₄ and the higher valence edge in La₂O₃"}, "standard_errors": {}, "definitions": {"valence_offset_eV": "The film's valence edge less the substrate's.", "conduction_offset_eV": "The film's conduction edge less the substrate's.", "work_of_separation_J_per_m2": "The energy to part the interface into two relaxed slabs, with the film still strained.", "shortest_distance_across_A": "The shortest distance between an atom of the substrate and one of the film.", "interface_dipole_eV": "How far joining raises the film's levels against the substrate's, from where a common vacuum level puts them."}, "search": ["the learned potential PET-MAD, with D3's dispersion, relaxed 32 placings, and has a work of separation of 1.50 J/m² for this one", "La₂O₃ ends, before relaxing and in one cell of its face, in O, La at 0.7 Å, O at 2.1 Å", "SrZnF₄ ends, before relaxing and in one cell of its face, in F, F₂ at 0.5 Å, Sr₂Zn₂F at 1.2 Å, F at 1.6 Å"], "other_endings": [], "bonding": "shortest distance across 1.93 Å (Zn–O, the film's atom first); contacts within 1.17 times their covalent radii and 0.7 Å of both atoms' shortest: Zn–O 1.9 per nm² at 1.93 Å, F–La 7.5 per nm² at 2.36–2.66 Å, Sr–O 3.7 per nm² at 2.54–2.57 Å", "structure": {"cell_A": [[0.0, 6.797, 0.0], [-7.848, 0.0, 0.0], [0.0, 0.0, 50.4]], "symbols": "O La O La O O La O La O O La O La O O La O La O O La O La O O La O La O O La O La O O La O La O O La O La O O La O La O O La O La O O La O La O F F F F Sr Sr Zn Zn F F F F F F F F Sr Sr Zn Zn F F F F F F F F Sr Sr Zn Zn F F F F F F F F Sr Sr Zn Zn F F F F F F F F Sr Sr Zn Zn F F F F F F F F Sr Sr Zn Zn F F F F", "substrate_atoms": 60, "positions_from_the_learned_potential_A": [[-3.93, 2.26, 7.0], [-1.96, 1.13, 7.63], [-3.92, 0.01, 9.17], [-3.93, 2.26, 10.66], [-1.96, 1.13, 11.33], [-3.92, 2.27, 13.1], [-1.96, 1.13, 13.76], [-3.92, 0.0, 15.25], [-3.92, 2.27, 16.74], [-1.96, 1.13, 17.4], [-3.95, 2.22, 19.22], [-1.98, 1.04, 19.85], [-3.71, 6.6, 21.31], [-3.95, 2.37, 22.86], [-2.02, 1.24, 23.57], [-5.89, 5.66, 7.0], [-3.93, 4.53, 7.63], [-5.88, 3.4, 9.17], [-5.89, 5.66, 10.66], [-3.92, 4.53, 11.33], [-5.89, 5.66, 13.1], [-3.92, 4.53, 13.76], [-5.89, 3.4, 15.25], [-5.89, 5.66, 16.74], [-3.92, 4.53, 17.4], [-5.91, 5.74, 19.14], [-3.93, 4.55, 19.84], [-5.77, 3.8, 21.34], [-5.94, 5.66, 22.86], [-4.05, 4.54, 23.88], [-0.0, 2.26, 7.0], [-5.89, 1.13, 7.63], [-7.85, 0.01, 9.17], [-0.0, 2.26, 10.66], [-5.88, 1.13, 11.33], [-0.0, 2.27, 13.1], [-5.89, 1.13, 13.76], [0.0, 0.0, 15.25], [-0.0, 2.27, 16.74], [-5.89, 1.13, 17.4], [-7.83, 2.25, 19.29], [-5.87, 1.13, 19.92], [-0.29, 6.6, 21.33], [-0.13, 2.31, 22.83], [-5.94, 1.21, 22.54], [-1.96, 5.66, 7.0], [-0.0, 4.53, 7.63], [-1.96, 3.4, 9.17], [-1.96, 5.66, 10.66], [-7.85, 4.53, 11.33], [-1.96, 5.66, 13.1], [-0.0, 4.53, 13.76], [-1.96, 3.4, 15.25], [-1.96, 5.66, 16.74], [-0.0, 4.53, 17.4], [-1.94, 5.64, 19.08], [-7.84, 4.58, 19.84], [-2.06, 3.44, 21.48], [-1.99, 5.7, 22.87], [-7.83, 4.45, 23.57], [-4.76, 3.13, 43.4], [-1.84, 0.19, 42.44], [-0.04, 2.91, 42.8], [-6.42, 0.2, 42.43], [-6.17, 4.51, 42.17], [-4.12, 1.36, 42.09], [-2.24, 5.09, 41.49], [-0.19, 1.2, 42.07], [-4.03, 5.68, 41.73], [-2.6, 3.18, 41.25], [-0.39, 5.19, 41.06], [-5.74, 2.6, 40.69], [-0.51, 1.25, 40.15], [-5.73, 5.21, 39.57], [-3.68, 0.91, 39.67], [-2.45, 5.17, 39.31], [-2.09, 2.65, 38.9], [-0.07, 6.08, 38.81], [-6.0, 2.79, 38.81], [-4.17, 6.05, 38.88], [-7.7, 3.62, 38.46], [-6.28, 1.0, 38.06], [-4.31, 3.32, 38.03], [-1.7, 0.65, 37.54], [-4.34, 6.03, 36.96], [-1.72, 3.37, 36.48], [-7.59, 5.68, 36.44], [-6.27, 3.02, 35.95], [-5.97, 0.6, 35.66], [-3.99, 4.0, 35.65], [-2.03, 0.64, 35.65], [-0.08, 3.96, 35.66], [-3.69, 1.58, 35.36], [-2.36, 5.71, 34.87], [-0.39, 1.24, 34.84], [-5.62, 5.36, 34.35], [-0.41, 3.95, 33.77], [-5.64, 1.29, 33.28], [-3.67, 3.6, 33.25], [-2.35, 0.94, 32.76], [-2.04, 5.31, 32.47], [-0.07, 1.92, 32.45], [-5.95, 5.36, 32.45], [-4.01, 1.88, 32.47], [-7.61, 6.29, 32.17], [-6.28, 3.63, 31.67], [-4.31, 5.95, 31.64], [-1.7, 3.28, 31.15], [-4.34, 1.87, 30.57], [-1.69, 5.91, 30.0], [-7.54, 1.55, 30.04], [-6.28, 5.68, 29.49], [-5.92, 3.27, 29.29], [-3.99, 6.63, 29.28], [-2.01, 3.29, 29.27], [-0.08, 6.64, 29.28], [-3.67, 4.2, 29.0], [-2.32, 1.52, 28.55], [-0.35, 3.82, 28.42], [-5.58, 1.26, 27.96], [-0.23, 6.73, 27.34], [-5.56, 3.82, 26.69], [-3.85, 6.23, 26.85], [-2.35, 3.51, 26.34], [-2.14, 1.13, 26.14], [-0.0, 4.55, 26.11], [-6.01, 1.17, 26.14], [-3.92, 4.58, 25.8], [-7.6, 2.08, 25.39], [-6.32, 6.31, 25.2], [-4.42, 1.71, 25.16], [-1.82, 5.79, 25.21]], "relaxed_positions_A": [[-3.93, 2.26, 7.0], [-1.96, 1.13, 7.63], [-3.92, 0.01, 9.17], [-3.93, 2.26, 10.66], [-1.96, 1.13, 11.33], [-3.92, 2.27, 13.1], [-1.96, 1.13, 13.76], [-3.92, 0.0, 15.25], [-3.92, 2.27, 16.74], [-1.96, 1.13, 17.4], [-3.94, 2.23, 19.23], [-1.98, 1.06, 19.84], [-3.76, 6.63, 21.33], [-3.94, 2.33, 22.85], [-1.99, 1.22, 23.55], [-5.89, 5.66, 7.0], [-3.93, 4.53, 7.63], [-5.88, 3.4, 9.17], [-5.89, 5.66, 10.66], [-3.92, 4.53, 11.33], [-5.89, 5.66, 13.1], [-3.92, 4.53, 13.76], [-5.89, 3.4, 15.25], [-5.89, 5.66, 16.74], [-3.92, 4.53, 17.4], [-5.9, 5.73, 19.17], [-3.93, 4.55, 19.83], [-5.79, 3.69, 21.33], [-5.91, 5.64, 22.84], [-4.02, 4.52, 23.86], [-0.0, 2.26, 7.0], [-5.89, 1.13, 7.63], [-7.85, 0.01, 9.17], [-0.0, 2.26, 10.66], [-5.88, 1.13, 11.33], [0.0, 2.27, 13.1], [-5.89, 1.13, 13.76], [0.0, 0.0, 15.25], [0.0, 2.27, 16.74], [-5.89, 1.13, 17.4], [-7.84, 2.25, 19.29], [-5.88, 1.13, 19.91], [-0.22, 6.64, 21.34], [-0.09, 2.29, 22.8], [-5.93, 1.17, 22.76], [-1.96, 5.66, 7.0], [-0.0, 4.53, 7.63], [-1.96, 3.4, 9.17], [-1.96, 5.66, 10.66], [-7.85, 4.53, 11.33], [-1.96, 5.66, 13.1], [0.0, 4.53, 13.76], [-1.96, 3.4, 15.25], [-1.96, 5.66, 16.74], [0.0, 4.53, 17.4], [-1.95, 5.65, 19.11], [-7.84, 4.57, 19.84], [-2.06, 3.46, 21.44], [-1.97, 5.68, 22.85], [-7.82, 4.45, 23.54], [-4.77, 3.12, 43.36], [-1.85, 0.18, 42.4], [-0.04, 2.9, 42.76], [-6.42, 0.19, 42.39], [-6.17, 4.5, 42.13], [-4.12, 1.35, 42.05], [-2.24, 5.08, 41.45], [-0.2, 1.18, 42.03], [-4.03, 5.67, 41.69], [-2.6, 3.17, 41.21], [-0.39, 5.18, 41.02], [-5.74, 2.58, 40.65], [-0.51, 1.24, 40.11], [-5.73, 5.2, 39.53], [-3.68, 0.9, 39.63], [-2.45, 5.16, 39.27], [-2.09, 2.64, 38.86], [-0.07, 6.07, 38.77], [-6.0, 2.78, 38.77], [-4.17, 6.04, 38.83], [-7.7, 3.61, 38.42], [-6.29, 0.99, 38.02], [-4.31, 3.31, 37.99], [-1.7, 0.64, 37.5], [-4.34, 6.02, 36.92], [-1.72, 3.36, 36.43], [-7.59, 5.67, 36.4], [-6.27, 3.01, 35.91], [-5.97, 0.59, 35.62], [-3.99, 3.99, 35.61], [-2.03, 0.63, 35.6], [-0.08, 3.95, 35.62], [-3.69, 1.57, 35.32], [-2.36, 5.7, 34.83], [-0.39, 1.23, 34.8], [-5.62, 5.35, 34.3], [-0.41, 3.94, 33.73], [-5.65, 1.28, 33.24], [-3.67, 3.59, 33.21], [-2.35, 0.93, 32.72], [-2.04, 5.3, 32.43], [-0.07, 1.91, 32.41], [-5.96, 5.34, 32.41], [-4.01, 1.87, 32.42], [-7.61, 6.28, 32.13], [-6.29, 3.62, 31.63], [-4.31, 5.94, 31.6], [-1.7, 3.27, 31.11], [-4.34, 1.86, 30.53], [-1.69, 5.94, 30.01], [-7.53, 1.54, 30.02], [-6.26, 5.67, 29.51], [-5.91, 3.26, 29.23], [-3.99, 6.62, 29.23], [-2.0, 3.28, 29.21], [-0.07, 6.63, 29.25], [-3.66, 4.21, 29.02], [-2.31, 1.5, 28.52], [-0.33, 3.85, 28.42], [-5.61, 1.24, 27.94], [-0.24, 6.69, 27.33], [-5.54, 3.85, 26.73], [-3.83, 6.23, 26.82], [-2.34, 3.51, 26.43], [-2.1, 1.13, 26.11], [0.01, 4.53, 26.08], [-5.96, 1.14, 26.08], [-3.9, 4.56, 25.78], [-7.57, 2.07, 25.42], [-6.26, 6.25, 25.22], [-4.35, 1.77, 25.21], [-1.82, 5.76, 25.2]], "largest_force_eV_per_A": 0.066}, "run_times": ["structure search with the learned potential PET-MAD and D3 (132 atoms): 226 s on 16 vCPUs (Intel Xeon).", "r²SCAN+rVV10 potentials and edges of a bulk crystal in our DFT code, 2 runs (5 to 12 atoms): 6 to 11 s each on 16 vCPUs (AMD EPYC, Intel Xeon).", "HSE06 band edges of a bulk crystal in our DFT code, 2 runs (5 to 12 atoms): 7 to 19 s each on 16 vCPUs (AMD EPYC).", "r²SCAN+rVV10 relaxation of a slab in our DFT code, 3 runs (60 to 132 atoms): 29 to 484 s each on 16 vCPUs (AMD EPYC, Intel Xeon).", "r²SCAN+rVV10 single point of a slab in our DFT code, 3 runs (60 to 132 atoms): 20 to 279 s each on 16 vCPUs (AMD EPYC, Intel Xeon)."]}